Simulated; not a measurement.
{"formula": "Fr2TcF6", "space_group": "P-3m1", "property": "phonon spectrum", "method": {"name": "harmonic phonons by finite displacements in r²SCAN", "program": "The DFT code for the forces and phonopy 4.13 for the interpolation, with our own scripts for the force constants and sums", "known_error": "In our tests of r²SCAN on magnetic insulators, mostly with a U, the highest optical frequency at Γ, without any longitudinal shift, was typically 1% from the measured one and at worst 35% (17 crystals), and the entropy, which lacks the spins' part, up to 22% too low (4)."}, "notes": ["The force constants are from frozen waves at 6 distinct wavevectors, on a superlattice that is at least 10 Å across.", "Its magnetic state has less symmetry than its space group, as has any distortion that comes with it, which can split modes, and where it makes two kinds of one named point, the softer is listed.", "The LO–TO splitting is from Born charges and ε∞ found by perturbation theory with PBEsol+U, on the crystal as relaxed in PBEsol+U, with a U of 3.5 eV on Tc, so the longitudinal modes and the highest frequency are less sure than the rest.", "The optical frequencies at Γ are without the shift of the longitudinal modes.", "The sums over the modes are given whether or not the crystal survives to each temperature, and leave out anharmonicity, thermal expansion and the spins' part.", "An instability between the calculated wavevectors could be missed, as could a weak one to a uniform strain.", "The Debye temperature is that of a Debye spectrum with the same mean frequency, and can lie far from the usual one, which rests on the sound waves.", "The dispersion's lines are in the reciprocal axes of the conventional cell, and run from Γ up to the wave that doubles the primitive cell. A point with * is interpolated, which is least sure for the lowest branches, and can make a real mode imaginary. At ζ = 0 the longitudinal modes have their shift for that direction. The moments make some equivalent directions unlike. Each line is only one of those, and its indices don't say which.", "The vibrations are calculated without spin–orbit coupling, which can shift them with such heavy atoms.", "The remaining notes are on the crystal's structure and ground state.", "Nearly all the compounds of Fr from which the hull is built are copies of like elements' compounds, so a missing competing phase is likelier than usual.", "r²SCAN can choose the wrong magnetic order, or give one to a crystal that really has none."], "caution": "The crystal's structure or ground state is in some doubt; see the notes after the results.", "values": {"has_imaginary_modes": false, "highest_frequency_cm-1": 599, "optical_frequencies_at_gamma_cm-1": [44, 55, 55, 60, 79, 79, 81, 81, 95, 192, 192, 216, 221, 221, 223, 234, 261, 261, 502, 502, 534, 544, 544, 585], "highest_longitudinal_frequency_at_gamma_cm-1": 599, "frequencies_at_zone_boundary_cm-1": {"L": [34, 37, 39, 47, 53, 59, 70, 76, 80, 83, 87, 106, 182, 184, 203, 217, 224, 240, 245, 263, 277, 504, 513, 537, 546, 549, 584], "M": [35, 36, 38, 40, 43, 58, 67, 81, 81, 86, 88, 101, 192, 195, 220, 220, 223, 229, 235, 262, 269, 501, 511, 523, 543, 585, 596], "A": [37, 37, 44, 44, 46, 55, 75, 77, 77, 83, 83, 99, 182, 182, 210, 214, 225, 225, 248, 262, 262, 505, 505, 537, 537, 580, 585]}, "dispersion_cm-1": {"(ζ, 0, 0)": {"ζ = 0": [0, 0, 0, 44, 55, 55, 60, 79, 81, 81, 95, 109, 192, 193, 216, 221, 221, 223, 234, 261, 270, 502, 502, 534, 544, 585, 599], "ζ = 1/4*": [20, 20, 40, 42, 49, 51, 60, 79, 81, 83, 98, 101, 192, 194, 217, 221, 223, 227, 233, 261, 270, 501, 505, 529, 544, 585, 598], "ζ = 1/2": [35, 36, 38, 40, 43, 58, 67, 81, 81, 86, 88, 101, 192, 195, 220, 220, 223, 229, 235, 262, 269, 501, 511, 523, 543, 585, 596]}, "(ζ, ζ, 0)": {"ζ = 0": [0, 0, 0, 44, 55, 55, 60, 79, 81, 81, 95, 109, 192, 193, 216, 221, 221, 223, 234, 261, 270, 502, 502, 534, 544, 585, 599], "ζ = 1/3*": [34, 35, 35, 51, 51, 53, 68, 82, 82, 84, 84, 101, 194, 194, 220, 223, 227, 227, 228, 266, 266, 503, 503, 522, 573, 573, 585], "ζ = 1/2": [35, 36, 38, 40, 43, 58, 67, 81, 81, 86, 88, 101, 192, 195, 220, 220, 223, 229, 235, 262, 269, 501, 511, 523, 543, 585, 596]}, "(0, 0, ζ)": {"ζ = 0": [0, 0, 0, 44, 55, 55, 79, 79, 81, 81, 89, 95, 192, 192, 216, 221, 221, 223, 241, 261, 261, 502, 502, 544, 544, 584, 585], "ζ = 1/4*": [22, 22, 33, 46, 51, 51, 78, 78, 82, 82, 84, 97, 187, 187, 215, 215, 223, 223, 246, 261, 261, 503, 503, 541, 541, 581, 587], "ζ = 1/2": [37, 37, 44, 44, 46, 55, 75, 77, 77, 83, 83, 99, 182, 182, 210, 214, 225, 225, 248, 262, 262, 505, 505, 537, 537, 580, 585]}}, "density_of_states": {"bin_width_cm-1": 40, "percent_of_modes": [10, 21, 14, 0, 7, 16, 10, 0, 0, 0, 0, 0, 7, 8, 7]}, "mean_frequency_cm-1": 224, "mean_frequency_by_element_cm-1": {"Fr": 48, "Tc": 260, "F": 276}, "debye_temperature_of_the_mean_frequency_K": 429, "widest_gap_cm-1": 224, "branch_groups": [{"branches": 12, "range_cm-1": [0, 109], "kinetic_energy_percent": {"Fr": 50, "F": 38, "Tc": 12}}, {"branches": 2, "range_cm-1": [182, 195], "kinetic_energy_percent": {"F": 100}}, {"branches": 5, "range_cm-1": [203, 248], "kinetic_energy_percent": {"F": 96}}, {"branches": 2, "range_cm-1": [261, 277], "kinetic_energy_percent": {"F": 81, "Tc": 19}}, {"branches": 2, "range_cm-1": [501, 513], "kinetic_energy_percent": {"F": 99}}, {"branches": 4, "range_cm-1": [522, 599], "kinetic_energy_percent": {"F": 76, "Tc": 24}}], "zero_point_energy_meV_per_atom": 41.6, "vibrational_free_energy_meV_per_atom": {"50 K": 40, "100 K": 34, "200 K": 12, "298 K": -19, "600 K": -156, "1000 K": -395}, "vibrational_entropy_J_per_K_mol_atoms": {"50 K": 7.0, "100 K": 15.0, "200 K": 26.6, "298 K": 34.9, "600 K": 51.0, "1000 K": 63.4}, "isochoric_heat_capacity_J_per_K_mol_atoms": {"50 K": 9.0, "100 K": 14.1, "200 K": 19.4, "298 K": 21.8, "600 K": 24.0, "1000 K": 24.6}, "isochoric_specific_heat_at_298_K_J_per_g_K": 0.298, "mean_on_site_force_constant_N_per_m": {"Fr": 34, "Tc": 653, "F": 120}, "rms_displacement_along_one_axis_at_298_K_Å": {"Fr": 0.144, "Tc": 0.121, "F": 0.162}, "rms_displacement_along_one_axis_at_0_K_Å": {"Fr": 0.042, "Tc": 0.041, "F": 0.073}, "rms_displacement_by_axis_at_298_K_Å": {"Fr": {"c": 0.155, "perpendicular to c": 0.138}, "Tc": {"c": 0.132, "perpendicular to c": 0.116}, "F": {"c": 0.172, "perpendicular to c": 0.157}}}, "structure": {"cell": {"a": 6.397, "c": 5.082}, "sites": [["Fr", "2d", "1/3", "2/3", 0.2975], ["Tc", "1a", 0, 0, 0], ["F", "6i", 0.1464, 0.8536, 0.7877]], "relaxed_in": "r²SCAN", "starting_structure": "a guess, made by putting other elements into another crystal's structure, with its cell estimated from like compounds, by learned potentials and a fit to DFT's volumes"}, "ground_state": {"method": "r²SCAN", "program": "dft", "energy_above_hull_meV_per_atom": 0, "magnetic_order": "antiferromagnetic", "kind_of_order_is_decided_in_this_method": false}, "notes_on_the_results": {"notes": ["The zone's boundary is listed only where a wave doubles the cell. The softest mode there has 80% of its kinetic energy on Fr and 10% on F, and moves the atoms mostly perpendicular to c. Fr moves furthest.", "The forces are those of its calculated antiferromagnetic order at 0 K.", "The remaining notes are on the crystal's structure and ground state.", "The magnetic order is undecided, since the lowest states are too close to rank with confidence.", "Without a U, the gap in r²SCAN of a compound with moments on an open d shell can be several times too narrow."]}, "run_times": {"this_property": ["r²SCAN single point, 76 runs (spin-polarised): from 48 s (18 atoms, 64 k-points) to 2.6 min (36 atoms, 32 k-points) on 16 vCPUs (AMD EPYC), summing to 1.7 h.", "PBEsol+U single point (18 atoms, 24 k-points, spin-polarised): 10 s on 4 vCPUs (AMD EPYC).", "PBEsol+U single point (18 atoms, 108 k-points, spin-polarised): 11 s on 16 vCPUs (AMD EPYC).", "PBEsol+U relaxation (18 atoms, 24 k-points, spin-polarised, 6 steps): 27 s on 16 vCPUs (AMD EPYC).", "PBEsol+U single point with band energies, 2 runs (18 atoms, 108 k-points, spin-polarised): 14 s (bands at 10 k-points) and 16 s (bands at 65 k-points) on 16 vCPUs (AMD EPYC).", "PBEsol+U DFPT permittivity and Born charges with their ground state (18 atoms, 36 k-points, spin-polarised): 80 s on 16 vCPUs (AMD EPYC).", "phonopy, phonon spectrum and thermal properties from given force constants (9 atoms): 3 s on 4 vCPUs (Intel Xeon).", "phonopy, phonon density of states from given force constants (9 atoms): 2 s on 4 vCPUs (Intel Xeon).", "phonopy, phonon dispersion from given force constants (9 atoms): 2 s on 4 vCPUs (Intel Xeon).", "Together these used 29 vCPU-hours."]}}